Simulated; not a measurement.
{"formula": "Sr2GeTe2S2", "space_group": "P2_1/m", "property": "Seebeck coefficient against doping and temperature", "of": {"carriers": "holes"}, "method": {"name": "Boltzmann equation at a constant relaxation time, on HSE06's bands with spin–orbit coupling, as our own script fitted them to its levels and r²SCAN's", "program": "The DFT code and BoltzTraP2 26.3.1", "known_error": "In our tests on 16 doped crystals with gaps under 1 eV in r²SCAN, it missed 66 measured coefficients by 20 μV/K in the median, and nine in ten by under 70. Our checks add no k-points between the lines that a note describes, so a value can occasionally be off by several times what they show, above all where many bands cross near an edge, as in a supercell."}, "notes": ["Each mass is that of one parabolic band with as many holes and the same conductivity or Seebeck coefficient.", "The values without an axis are for grains of all orientations side by side. In so low a symmetry the axes are the conductivity's principal ones, which are found anew at each doping and temperature.", "While one sign of carrier conducts, the coefficient depends on how the relaxation time changes with energy, and not on its length. The second set of values has scattering in proportion to the density of states, which in doped crystals missed measurements by more, nearly always falling short, and sometimes had the wrong sign.", "The highest power factor is sought among the dopings of 10¹⁷ to 10²¹ per cm³ that give the coefficient the carriers' own sign, and leave the Fermi level within 0.5 eV of the gap.", "Doping only moves the Fermi level in the static crystal's bands, which is crude at 10²¹ per cm³. Phonon drag and polarons are left out, and whether the crystal can be so doped or so heated isn't calculated.", "The remaining notes are on the crystal's structure and ground state.", "Without spin–orbit coupling, a narrow gap in r²SCAN+rVV10 of a compound of Sb, Te, Hg or Tl can be too wide as well as too narrow."], "caution": "Some of these results are doubtful; see the notes after them.", "values": {"net_doping_per_cm3": [1e+18, 1e+19, 1e+20, 1e+21], "seebeck_coefficient_microvolt_per_K": {"300 K": [398, 209, 72, 21], "600 K": [498, 303, 134, 40], "900 K": [534, 364, 183, 62]}, "seebeck_coefficient_with_scattering_by_density_of_states_microvolt_per_K": {"300 K": [342, 156, 31, -16], "600 K": [432, 238, 72, -17], "900 K": [462, 291, 110, -10]}, "seebeck_coefficient_by_axis_microvolt_per_K": {"best conducting": {"300 K": [399, 210, 71, 23], "600 K": [497, 302, 132, 45], "900 K": [552, 362, 181, 66]}, "second": {"300 K": [394, 205, 72, 30], "600 K": [497, 303, 138, 53], "900 K": [486, 370, 193, 79]}, "third": {"300 K": [402, 213, 75, -2], "600 K": [501, 306, 134, 1], "900 K": [545, 360, 175, 15]}}, "conductivity_over_relaxation_time_1e18_per_ohm_m_s": {"300 K": [0.06, 0.58, 4.7, 24], "600 K": [0.051, 0.5, 4.3, 23], "900 K": [0.044, 0.42, 3.8, 21]}, "conductivity_over_relaxation_time_by_axis_1e18_per_ohm_m_s": {"best conducting": {"300 K": [0.1, 0.98, 8.0, 38], "600 K": [0.085, 0.84, 7.2, 37], "900 K": [0.072, 0.71, 6.3, 35]}, "second": {"300 K": [0.046, 0.44, 3.4, 22], "600 K": [0.038, 0.37, 3.2, 21], "900 K": [0.034, 0.32, 2.9, 19]}, "third": {"300 K": [0.033, 0.33, 2.8, 12], "600 K": [0.029, 0.29, 2.6, 11], "900 K": [0.025, 0.24, 2.2, 9.5]}}, "undoped_seebeck_coefficient_microvolt_per_K": {"600 K": -240, "900 K": -214}, "undoped_seebeck_coefficient_with_scattering_by_density_of_states_microvolt_per_K": {"600 K": -208, "900 K": -200}, "undoped_seebeck_coefficient_by_axis_microvolt_per_K": {"best conducting": {"600 K": -701, "900 K": -535}, "second": {"600 K": 498, "900 K": 335}, "third": {"600 K": 195, "900 K": 125}}, "undoped_conductivity_over_relaxation_time_1e18_per_ohm_m_s": {"600 K": 0.00027, "900 K": 0.012}, "undoped_conductivity_over_relaxation_time_by_axis_1e18_per_ohm_m_s": {"best conducting": {"600 K": 0.00047, "900 K": 0.022}, "second": {"600 K": 0.00024, "900 K": 0.01}, "third": {"600 K": 0.0001, "900 K": 0.0043}}, "undoped_carriers_of_each_sign_per_cm3": {"600 K": 2100000000000000.0, "900 K": 1e+17}, "fermi_level_below_the_valence_band_top_eV": {"300 K": [-0.05, 0.01, 0.14, 0.45], "600 K": [-0.17, -0.05, 0.12, 0.43], "900 K": [-0.31, -0.13, 0.07, 0.41]}, "conductivity_mass_in_electron_masses": {"300 K": [0.47, 0.48, 0.59, 1.2], "600 K": [0.56, 0.57, 0.65, 1.2], "900 K": [0.66, 0.67, 0.74, 1.3]}, "seebeck_mass_in_electron_masses": {"300 K": [0.48, 0.48, 0.53, 0.69], "600 K": [0.52, 0.52, 0.56, 0.68], "900 K": [0.56, 0.56, 0.59, 0.7]}, "highest_power_factor_over_relaxation_time_1e10_W_per_m_K2_s": {"300 K": 2.9, "600 K": 7.8, "900 K": 13}, "doping_at_that_power_factor_per_cm3": {"300 K": 3e+19, "600 K": 9e+19, "900 K": 2e+20}, "seebeck_coefficient_at_that_power_factor_microvolt_per_K": {"300 K": 136, "600 K": 139, "900 K": 148}, "gap_of_these_bands_eV": 0.99}, "structure": {"cell": {"a": 7.213, "b": 6.843, "c": 8.517, "beta": 106.97}, "sites": [["Sr", "2e", 0.2187, 0.25, 0.0581], ["Sr", "2e", 0.19, 0.25, 0.5451], ["Ge", "2e", 0.7713, 0.25, 0.1885], ["Te", "2e", 0.6071, 0.25, 0.417], ["Te", "2e", 0.5932, 0.25, 0.882], ["S", "4f", 0.0176, 0.5025, 0.7599]], "relaxed_in": "r²SCAN+rVV10", "starting_structure": "a guess, made by putting other elements into a known structure and scaling its cell"}, "ground_state": {"method": "r²SCAN+rVV10", "program": "dft", "energy_above_hull_meV_per_atom": 17, "magnetic_order": "none"}, "notes_on_the_results": {"notes": ["The bands are r²SCAN's, corrected by a fit to HSE06's own levels at 36 k-points. Near the edges the fit misses a point that is left out of it by about 1 meV, on average.", "The bands have a gap of 0.99 eV, against a gap of 0.61 eV in r²SCAN with spin–orbit coupling. HSE06 was made self-consistent on a thin k-mesh, which can widen a narrow gap by about 0.05 eV.", "Within 0.3 eV of their top, the valence bands have maxima at Γ (one valley).", "The sums count the calculated bands' states within 1.2 eV of the band edges, with BoltzTraP2's limit on the Fermi function's argument (fd._FD_XMAX) set to 60. For the second set, our script finds the mean squared velocity at each energy in bins of 0.005 meV, on up to eight randomly shifted k-meshes.", "BoltzTraP2 interpolated the bands from 1,994 k-points that symmetry leaves distinct, and misses further points near the edges by about 1 meV. The crystal's lattice planes lie up to 8.1 Å apart, so each k-point near a band edge was put on a line of 12 across the zone, at right angles to those planes. As a check, the sums were repeated with lines of half as many, and with a Fourier series that is smoother from one line to the next, each time with other random shifts. That changes the given tables of Seebeck coefficients and conductivities by 3% or less, with a coefficient's size taken as at least 86 μV/K and at most 500.", "The undoped crystal's own electrons and holes change the coefficient by 10 μV/K or more up to 10¹⁸ per cm³ at 900 K, and the second set's often at heavier doping and lower temperature too. Those values hang on the gap, and on giving electrons and holes the same relaxation time.", "The undoped values hang on the gap, and the coefficient above all on the assumption that electrons and holes have the same relaxation time. At 600 K they hold only for a perfect crystal, since a real one's defects can outnumber so few carriers. At 300 K so few carriers cross the gap that they aren't given."]}, "run_times": {"this_property": ["r²SCAN single point, 2 runs (14 atoms): 15 s (24 k-points) and 28 s (96 k-points) on 4 vCPUs (AMD EPYC).", "r²SCAN single point with band energies, 2 runs (14 atoms, 60 k-points): 9 s (bands at 35 k-points) and 29 s (bands at 130 k-points) on 16 vCPUs (AMD EPYC).", "r²SCAN+SOC single point with band energies, 8 runs (14 atoms, 48 k-points): from 13 s (bands at 6 k-points) to 98 s (bands at 97 k-points) on 16 vCPUs, summing to 6.7 min.", "Gaussian-process model of a hybrid's correction to the bands, 3 runs: 1 s each on 4 vCPUs (Intel Xeon), summing to 3 s.", "HSE06+SOC single point with band energies, 3 runs (14 atoms, 12 k-points, light settings): from 85 s to 2.5 min (both of those: bands at 9 k-points) on 32 vCPUs (Intel Xeon), summing to 6.2 min.", "r²SCAN+SOC single point with band energies, 16 runs (14 atoms, 48 k-points): from 72 s (bands at 98 k-points) to 5.5 min (bands at 99 k-points) on 16 vCPUs (Intel Xeon), summing to 37 min.", "BoltzTraP2, band interpolation and Boltzmann transport, 3 runs (14 atoms, 6 bands): from 31 s to 78 s (both of those: 1,994 irreducible k-points) on 4 vCPUs (AMD EPYC), summing to 2.8 min.", "BoltzTraP2, band interpolation and search for valleys (14 atoms, 6 bands, 429 irreducible k-points): 12 s on 4 vCPUs (AMD EPYC).", "Together these used 15 vCPU-hours."]}}